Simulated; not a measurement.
{"property": "energy of slip along a plane", "host": "Ru", "host_structure": "fcc", "slip": "slip by 1/2[1 1 0] on (0 0 1)", "series": ["The slip by 1/2[1 1 0] on (0 0 1) in fcc crystals", "Slip in fcc Ru"], "definition": "It's the generalised stacking-fault energy: the excess over the perfect crystal, for each unit of area, as the crystal above a plane slips on that below. Its highest value is the unstable fault energy, and isn't a dislocation's Peierls barrier. On the straight path the atoms and the cell relax only along the normal. Its second half mirrors its first. No atom relaxes along the vector, and the plane keeps its smallest cell, so a lower route may exist.", "method": "r²SCAN, with plane waves and PAW, in a leaning periodic cell of 12 atoms with no vacuum, and one slip plane in its 23 Å. The learned potential PET-MAD mapped 99 shifts, up to 0.9 Å to either side of the straight path. It found no route over 4% lower, and r²SCAN's top fell by under 2% when it was shaken and freed sideways. The plane waves faded out smoothly about a cutoff of 450 eV, with Gaussian smearing of 0.2 eV, and energies are taken to zero width. It was relaxed on 17×17×2 (generalised) k-points, and its energy is on 32×32×4 (generalised). The DFT code's search for lower electronic states ran on each final structure, and included magnetic ones. PBEsol, RPBE and LDA repeated the highest points as single points on r²SCAN's structures, at 360, 360 and 360 eV. The structures were scaled by 0.996 for PBEsol, 1.012 for RPBE and 0.990 for LDA, which brings the pure host to that functional's own volume. There is no spin–orbit coupling, and no vibration or temperature. Neighbours are listed out to 3.27 Å, or to 1.22 times the nearest one's distance if that is more.", "known_errors": "The energy of slip hasn't been checked against measurements. Cells half as long again moved six curves' tops by 0.3% on average. A search on a wider grid, with about four times the points, found no lower unbroken path for any of 20 curves drawn at random.", "geometry_r2SCAN": {"vector_in_the_printed_cells_ang": [0.0, 2.677, 0.0], "its_length_ang": 2.677, "gap_between_the_atomic_planes_ang": 1.893}, "straight_path": {"highest_energy_mJ_per_m2": {"r2SCAN": 1290, "PBEsol": 1445, "RPBE": 1199, "LDA": 1477}, "agreement": "The methods agree on the sign. They span 278, or 21% of their mean size.", "its_share_of_the_vector": 0.5, "steepest_slope_r2SCAN_GPa": 16.58, "curve_r2SCAN": {"share_of_the_vector": [0.1, 0.2, 0.3, 0.4, 0.5], "energy_mJ_per_m2": [271, 699, 1023, 1224, 1290], "restoring_stress_GPa": [16.1, 14.24, 9.88, 4.96, 0.0], "expansion_along_the_normal_ang": [0.03, 0.11, 0.17, 0.21, 0.22], "shortest_distance_across_the_plane_ang": ["Ru–Ru 2.62", "Ru–Ru 2.62", "Ru–Ru 2.61", "Ru–Ru 2.61", "Ru–Ru 2.60"]}, "at_the_highest_point_r2SCAN": {"on_the_coarser_mesh_mJ_per_m2": 1268, "nearest_inequivalent_atoms": [{"element": "Ru", "height_ang": -4.87, "neighbours_ang": "4 Ru at 2.637, 4 Ru at 2.677, 4 Ru at 2.742", "bader_charge_e": -0.01}, {"element": "Ru", "height_ang": -2.89, "neighbours_ang": "4 Ru at 2.594, 4 Ru at 2.677, 4 Ru at 2.742", "bader_charge_e": 0.0}, {"element": "Ru", "height_ang": -1.12, "neighbours_ang": "4 Ru at 2.594, 2 Ru at 2.604, 4 Ru at 2.677", "bader_charge_e": 0.0}], "cell_ang": [[2.677, 0.0, 0.0], [0.0, 2.677, 0.0], [0.0, -1.338, 22.934]], "atoms_ang": ["Ru 1.338 1.338 0.936", "Ru 0.000 0.000 2.801", "Ru 1.338 1.338 4.734", "Ru 0.000 0.000 6.570", "Ru 1.338 1.338 8.554", "Ru 0.000 0.000 10.327", "Ru 1.338 0.000 12.561", "Ru 0.000 1.338 14.334", "Ru 1.338 0.000 16.318", "Ru 0.000 1.338 18.154", "Ru 1.338 0.000 20.087", "Ru 0.000 1.338 21.952"]}}, "perfect_crystal_r2SCAN": {"space_group": "Fm-3m (225)", "unstrained_cell_to_which_the_indices_refer": {"a_ang": 3.786, "b_ang": 3.786, "c_ang": 3.786, "alpha": 90.0, "beta": 90.0, "gamma": 90.0}, "bulk_modulus_at_fixed_shape_and_sites_GPa": 332, "atoms": [{"element": "Ru", "neighbours_ang": "12 Ru at 2.677", "bader_charge_e": 0.0}]}, "run_times": ["r²SCAN relaxation of the perfect crystal, in the DFT code (1 atoms): 14 s on 8 vCPUs (AMD EPYC).", "a search of paths of slip on the learned potential PET-MAD (7 atoms): 21 s on 16 vCPUs (AMD EPYC).", "r²SCAN single points of the perfect crystal, in the DFT code, in which at least one calculation stopped for want of memory (12 atoms): 667 s on 8 vCPUs (AMD EPYC).", "r²SCAN relaxations and single points along a slip, in the DFT code, 2 runs (12 atoms): 356 to 890 s each on 16 vCPUs (AMD EPYC).", "PBEsol search for the perfect crystal's volume, in the DFT code (1 atoms): 8 s on 8 vCPUs (AMD EPYC).", "PBEsol single points on r²SCAN's structures, in the DFT code (12 atoms): 75 s on 16 vCPUs (AMD EPYC).", "RPBE search for the perfect crystal's volume, in the DFT code (1 atoms): 7 s on 8 vCPUs (AMD EPYC).", "RPBE single points on r²SCAN's structures, in the DFT code (12 atoms): 80 s on 16 vCPUs (AMD EPYC).", "LDA search for the perfect crystal's volume, in the DFT code (1 atoms): 4 s on 8 vCPUs (AMD EPYC).", "LDA single points on r²SCAN's structures, in the DFT code (12 atoms): 54 s on 16 vCPUs (AMD EPYC)."]}